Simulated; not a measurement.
{"formula": "Ni3Al9Si", "space_group": "P6_3/mmc", "property": "Bader charges", "method": {"name": "r²SCAN, with Bader's analysis of the density", "program": "our DFT code", "known_error": "In our tests on over 100 crystals, our DFT code's and VASP's mean charges of an element differed by 0.01 e in the median, and by about 0.3 e at most, in perchlorates, where our DFT code's match a calculation with all the electrons."}, "notes": ["Sites are numbered by element in the order of the structure's list, and are given only where an element's atoms differ by 0.05 e or more.", "A Bader charge is not an oxidation state: in a salt it's usually smaller, and in an alloy it also counts how the atoms share the space.", "Our own script averages the atoms' charges, and gives any maximum of the density on a bond between two like atoms of a non-metal or metalloid to those atoms.", "Electrons between the atoms, as in an electride, count as an atom's unless the density has a maximum there."], "values": {"mean_charges_e": {"Ni": -2.56, "Al": 0.94, "Si": -0.81}, "charges_of_unlike_sites_e": {"Al1": 1.08, "Al2": 0.88}, "mean_basin_volumes_Å3": {"Ni": 20.9, "Al": 11.2, "Si": 15.9}}, "structure": {"cell": {"a": 7.497, "c": 7.386}, "sites": [["Ni", "6h", 0.1207, 0.2414, 0.25], ["Al", "6h", 0.4587, 0.9174, 0.25], ["Al", "12k", 0.2038, 0.4076, 0.5633], ["Si", "2a", 0, 0, 0]], "relaxed_in": "r²SCAN", "starting_structure": "a guess, made by putting other elements into another crystal's structure, and relaxing or resizing it with learned potentials"}, "ground_state": {"method": "r²SCAN", "program": "our DFT code", "energy_above_hull_meV_per_atom": 75, "magnetic_order": "none"}, "run_times": {"this_property": ["Our DFT code, r²SCAN single point with Bader charges (26 atoms, 7×7×7 k-mesh): 44 s on 16 vCPUs (AMD EPYC)."]}}